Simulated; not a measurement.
{"formula": "Sc2AsTe", "space_group": "P6_3/mmc", "property": "plasma frequency and Fermi velocity", "method": {"name": "r²SCAN", "program": "The DFT code and BoltzTraP2 26.3.1", "known_error": "In our tests on 28 metals, its plasma frequencies missed the measured ones by 13% in the median and were mostly too high, most of all in the magnets Fe and FeSn, at 1.7 and 2.6 times the measured."}, "notes": ["BoltzTraP2 interpolated the bands from 224 irreducible k-points. The sums over the Fermi surface are at 300 K, without spin–orbit coupling. The plasma frequency is Drude's, unscreened. All electrons are taken to have one mean free path λ, which isn't calculated. Correlations that make electrons heavier are left out."], "caution": "The crystal's structure or ground state is in some doubt; see the notes after the results.", "structure": {"cell": {"a": 3.976, "c": 13.342}, "sites": [["Sc", "4f", "1/3", "2/3", 0.6075], ["As", "2a", 0, 0, 0], ["Te", "2c", "1/3", "2/3", 0.25]], "relaxed_in": "r²SCAN", "starting_structure": "a guess, made by putting other elements into another crystal's structure, and relaxing or resizing it with learned potentials"}, "values": {"plasma_frequency_eV": 3.25, "rms_fermi_velocity_1e5_m_per_s": 4.14, "resistivity_times_mean_free_path_1e-16_ohm_m2": 19.8, "lowest_plasma_frequency_eV": 1.1, "highest_plasma_frequency_eV": 3.9, "resistivity_times_mean_free_path_along_best_axis_1e-16_ohm_m2": 13.8, "resistivity_times_mean_free_path_along_worst_axis_1e-16_ohm_m2": 143}, "ground_state": {"method": "r²SCAN", "program": "dft", "energy_above_hull_meV_per_atom": 0, "magnetic_order": "none"}, "notes_on_the_results": {"notes": ["The plasma frequency is 3.90 eV in the ab plane and 1.10 along c, with a root mean square of 3.25.", "The resistivity times λ is 13.8 × 10⁻¹⁶ Ω m² in the ab plane and 143 along c, with a harmonic mean of 19.8.", "The remaining notes are on the crystal's structure and ground state.", "Learned potentials relaxed some other structures of this formula and put them higher, and DFT didn't calculate them, so one may still be lower."]}, "run_times": {"this_property": ["r²SCAN single point with band energies, 2 runs (8 atoms, 300 k-points): 11 s (bands at 57 k-points) and 20 s (bands at 99 k-points) on 4 vCPUs (AMD EPYC).", "r²SCAN single point with band energies, 3 runs (8 atoms, 300 k-points): from 9 s (bands at 224 k-points) to 13 s (bands at 320 k-points) on 16 vCPUs, summing to 34 s.", "BoltzTraP2, band interpolation and Boltzmann transport, 3 runs (8 atoms, 4 bands): from 3 s (99 irreducible k-points) to 4 s (224 irreducible k-points) on 4 vCPUs (AMD EPYC), summing to 11 s.", "Together these used 12 vCPU-minutes."]}}